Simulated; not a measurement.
{"formula": "Al2GeS4", "space_group": "Cccm", "property": "infrared spectrum", "method": {"name": "r²SCAN, from the harmonic vibrations at Γ and the Born charges", "program": "dft", "known_error": "In our tests of r²SCAN on 200 measured infrared and Raman lines of 41 crystals, half of the frequencies were within 1.6% and nine in ten within 7%, soft ones worst, but no intensity was compared with a measurement."}, "notes": ["By symmetry, the optical modes are 5Ag + 6B1g + 5B2g + 5B3g, seen in Raman spectra alone; 3B1u + 6B2u + 6B3u, seen in infrared spectra alone; and 3Au, seen in neither.", "Only a few kinds of bond are examined in naming a mode's motion, so it may also stretch others.", "The lines are at their harmonic, transverse frequencies, and a negative one is imaginary. Stability away from Γ wasn't calculated. Intensities are areas, averaged over directions and for a mole of the formula as it's written. A relative one has the largest as 100, and is null where symmetry forbids the line. Brackets give the direction of the field that is absorbed. Only the main shares of the kinetic energy are given.", "The remaining notes are on the crystal's structure and ground state.", "The gap in r²SCAN is typically 20 to 30% too narrow, by our tests."], "caution": "Some of these results are doubtful; see the notes after them.", "structure": {"cell": {"a": 5.944, "b": 9.948, "c": 9.92}, "sites": [["Al", "8l", 0.0016, 0.265, 0], ["Ge", "4a", 0, 0, 0.25], ["S", "8k", 0.25, 0.25, 0.1719], ["S", "8l", 0.2266, 0.9201, 0]], "relaxed_in": "r²SCAN", "starting_structure": "a guess, made by putting other elements into another crystal's structure, and relaxing or resizing it with learned potentials"}, "values": {"infrared_active_lines": 15, "strongest_line_cm-1": null, "as_calculated_for_the_unstable_structure": {"strongest_line_cm-1": null, "its_intensity_km_per_mol": null, "total_intensity_km_per_mol": 5210, "highest_polar_longitudinal_frequency_cm-1": 514, "lines": [{"frequency_cm-1": -136, "symmetry": "B2g", "relative_intensity": null, "raman_active": true, "kinetic_energy": "Ge 83%, S 16%"}, {"frequency_cm-1": -131, "symmetry": "B2u (∥ b)", "relative_intensity": 100, "raman_active": false, "kinetic_energy": "Ge 65%, S 31%"}, {"frequency_cm-1": -109, "symmetry": "B1u (∥ c)", "relative_intensity": 92, "raman_active": false, "kinetic_energy": "Ge 70%, S 25%"}, {"frequency_cm-1": -109, "symmetry": "B3g", "relative_intensity": null, "raman_active": true, "kinetic_energy": "Ge 75%, S 25%"}, {"frequency_cm-1": -91, "symmetry": "B3u (∥ a)", "relative_intensity": 26, "raman_active": false, "kinetic_energy": "Ge 43%, S 42%, Al 15%"}, {"frequency_cm-1": 87, "symmetry": "B3u (∥ a)", "relative_intensity": 2, "raman_active": false, "kinetic_energy": "S 54%, Ge 28%, Al 17%"}, {"frequency_cm-1": 101, "symmetry": "B2u (∥ b)", "relative_intensity": 2, "raman_active": false, "kinetic_energy": "S 64%, Al 32%"}, {"frequency_cm-1": 111, "symmetry": "B1g", "relative_intensity": null, "raman_active": true, "kinetic_energy": "Ge 96%"}, {"frequency_cm-1": 113, "symmetry": "B2g", "relative_intensity": null, "raman_active": true, "kinetic_energy": "S 92%"}, {"frequency_cm-1": 114, "symmetry": "B3g", "relative_intensity": null, "raman_active": true, "kinetic_energy": "S 74%, Ge 23%"}, {"frequency_cm-1": 130, "symmetry": "B3g", "relative_intensity": null, "raman_active": true, "kinetic_energy": "S 67%, Al 31%"}, {"frequency_cm-1": 132, "symmetry": "Au", "relative_intensity": null, "raman_active": false, "kinetic_energy": "S 59%, Al 41%"}, {"frequency_cm-1": 145, "symmetry": "B3g", "relative_intensity": null, "raman_active": true, "kinetic_energy": "S 92%"}, {"frequency_cm-1": 156, "symmetry": "B2g", "relative_intensity": null, "raman_active": true, "kinetic_energy": "S 89%"}, {"frequency_cm-1": 176, "symmetry": "B2g", "relative_intensity": null, "raman_active": true, "kinetic_energy": "S 52%, Al 45%"}, {"frequency_cm-1": 176, "symmetry": "B1g", "relative_intensity": null, "raman_active": true, "kinetic_energy": "Al 52%, S 45%"}, {"frequency_cm-1": 181, "symmetry": "Ag", "relative_intensity": null, "raman_active": true, "kinetic_energy": "Al 55%, S 45%"}, {"frequency_cm-1": 195, "symmetry": "B3u (∥ a)", "relative_intensity": 4, "raman_active": false, "kinetic_energy": "S 82%, Al 17%"}, {"frequency_cm-1": 196, "symmetry": "Au", "relative_intensity": null, "raman_active": false, "kinetic_energy": "S 98%"}, {"frequency_cm-1": 198, "symmetry": "B2u (∥ b)", "relative_intensity": 13, "raman_active": false, "kinetic_energy": "S 79%, Al 18%"}, {"frequency_cm-1": 200, "symmetry": "B1u (∥ c)", "relative_intensity": 17, "raman_active": false, "kinetic_energy": "S 81%, Al 17%"}, {"frequency_cm-1": 288, "symmetry": "B1g", "relative_intensity": null, "raman_active": true, "kinetic_energy": "S 72%, Al 28%"}, {"frequency_cm-1": 288, "symmetry": "Ag", "relative_intensity": null, "raman_active": true, "kinetic_energy": "S 65%, Al 35%"}, {"frequency_cm-1": 302, "symmetry": "B3u (∥ a)", "relative_intensity": 0, "raman_active": false, "kinetic_energy": "S 100%"}, {"frequency_cm-1": 314, "symmetry": "B2u (∥ b)", "relative_intensity": 2, "raman_active": false, "kinetic_energy": "S 98%"}, {"frequency_cm-1": 363, "symmetry": "Ag", "relative_intensity": null, "raman_active": true, "kinetic_energy": "S 77%, Al 23%", "motion": "stretches Al–S"}, {"frequency_cm-1": 364, "symmetry": "B1g", "relative_intensity": null, "raman_active": true, "kinetic_energy": "S 75%, Al 25%", "motion": "stretches Al–S"}, {"frequency_cm-1": 369, "symmetry": "B3g", "relative_intensity": null, "raman_active": true, "kinetic_energy": "Al 58%, S 42%", "motion": "stretches Al–S"}, {"frequency_cm-1": 382, "symmetry": "B2g", "relative_intensity": null, "raman_active": true, "kinetic_energy": "S 51%, Al 49%", "motion": "stretches Al–S"}, {"frequency_cm-1": 385, "symmetry": "Ag", "relative_intensity": null, "raman_active": true, "kinetic_energy": "S 77%, Al 23%", "motion": "stretches Al–S"}, {"frequency_cm-1": 385, "symmetry": "B1g", "relative_intensity": null, "raman_active": true, "kinetic_energy": "S 78%, Al 21%", "motion": "stretches Al–S"}, {"frequency_cm-1": 389, "symmetry": "B3u (∥ a)", "relative_intensity": 73, "raman_active": false, "kinetic_energy": "Al 63%, S 37%", "motion": "stretches Al–S"}, {"frequency_cm-1": 392, "symmetry": "B2u (∥ b)", "relative_intensity": 44, "raman_active": false, "kinetic_energy": "Al 59%, S 41%", "motion": "stretches Al–S"}, {"frequency_cm-1": 441, "symmetry": "B1u (∥ c)", "relative_intensity": 82, "raman_active": false, "kinetic_energy": "Al 57%, S 43%", "motion": "stretches Al–S"}, {"frequency_cm-1": 444, "symmetry": "B3u (∥ a)", "relative_intensity": 100, "raman_active": false, "kinetic_energy": "Al 66%, S 34%", "motion": "stretches Al–S"}, {"frequency_cm-1": 453, "symmetry": "B2u (∥ b)", "relative_intensity": 43, "raman_active": false, "kinetic_energy": "Al 64%, S 36%", "motion": "stretches Al–S"}, {"frequency_cm-1": 484, "symmetry": "Au", "relative_intensity": null, "raman_active": false, "kinetic_energy": "Al 57%, S 43%", "motion": "stretches Al–S"}, {"frequency_cm-1": 511, "symmetry": "Ag", "relative_intensity": null, "raman_active": true, "kinetic_energy": "Al 64%, S 36%", "motion": "stretches Al–S"}, {"frequency_cm-1": 513, "symmetry": "B1g", "relative_intensity": null, "raman_active": true, "kinetic_energy": "Al 71%, S 29%", "motion": "stretches Al–S"}]}}, "ground_state": {"method": "r²SCAN", "program": "dft", "energy_above_hull_meV_per_atom": 128, "magnetic_order": "none"}, "notes_on_the_results": {"notes": ["The mode at 131i cm⁻¹ would give the strongest line if its frequency were real. The second strongest line, at 444 cm⁻¹, is 100% as strong as the strongest, so a small error could make them change places. No line or strength counts as a value, since the structure is unstable.", "The Born charges, as means over directions and each element's atoms, are 2.65 for Al, 4.93 for Ge and −2.56 for S. A line's dipole needn't follow from the mean Born charges, since their principal values run from 2.21 to 3.48 for Al, from 3.11 to 5.87 for Ge and from −3.59 to −1.57 for S.", "An imaginary frequency means that in r²SCAN the crystal would distort along that vibration. Moving the atoms along the vibration at 136i cm⁻¹ would lower the space group to C2/c."]}, "run_times": {"this_property": ["r²SCAN DFPT Γ-point phonons, permittivity and Born charges with their ground state (14 atoms, 48 k-points, further k-points of its own for the field's response): 50 s on 16 vCPUs (Intel Xeon)."]}}